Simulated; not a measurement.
{"material": "Pnma Ni₂Si(100) on P2₁ HfZrO₄(001) [ferroelectric hafnia (100)]", "family": "metals on semiconductors and insulators", "design": {"substrate": "HfZrO4 P2_1", "film": "Ni2Si", "fit": 1}, "method": "One abrupt interface between two stoichiometric slabs in vacuum, at 0 K, with the film strained to the substrate. Indices are on the axes of each space group's standard setting. Each crystal was relaxed beforehand in r²SCAN+rVV10 in VASP. The learned potential PET-MAD ranked its faces and endings, and with D3 chose the arrangement, and but for magnetic metals and some other magnets set the film's thinning and inner displacements and each slab's far face, which DFT holds as they are. r²SCAN+rVV10 in our DFT code (PAW, 480 eV, dipole correction) relaxed up to 6 Å on each side of the interface, and the same atoms of each slab alone, for up to three pairs of endings. The values are those of the pair with the highest work of separation less the cost of its two cuts, which is the potential's less what the bare slabs gain in DFT. Band edges are those of the unstrained bulk crystals in HSE06, plus any spin–orbit shift from r²SCAN in VASP, lined up by the atoms' potentials in each slab's middle, and followed to the interface along any field there.", "check_against_measurements": {"summary": "The barriers were compared with published measurements on 249 pairs, whatever face was measured and with a pair's two barriers related by its measured gap, and were 0.45 eV off for electrons and 0.53 for holes (root mean square), with the largest misses on wide gaps. Their differences between two substrates under one metal beat predicting none, though for electrons only narrowly without the gaps of over 5 eV, but those between two metals on one substrate didn't: they were 0.44 eV off against 0.38, though 70% of those measured at 0.2 eV or more had the right sign. The works were compared with those of 62 pairs, mostly from liquid drops on ceramics or glass and then raised by 28% (the median by which the solid metals' calculated surface energies exceed their liquids' measured surface tensions), and were 0.76 J/m² too high on average, most of all on nitrides, SiC and diamond, and their differences were worse than predicting none (1.04 against 0.54 J/m²). The dipole is unchecked. Where two metals' barriers were calculated to differ by 0.65 eV or more, the measured difference was typically a third of that, so a ranking of metals is the calculation's, and may not hold in real contacts. The 25 electron barriers that were calculated at 0.6 eV or less, with 1.5 eV or more for holes, were 0.5 eV too low on average. About a fifth of the library was added after this comparison: most of its magnets, ordered alloys and semimetals, every crystal of over 24 atoms, and those with Pr, Nd or a noble gas. Eleven electron barriers with those metals, seven of them Cr's, were then 0.77 eV off, or 0.43 without Cr on BN, which was 2.2 eV too low. Three more were stopped unfinished.", "properties": {"electron barrier": {"bar": "missed, with an error in a change of substrate of 0.63 eV, against a bar of 0.40 and 1.31 for predicting no change", "least_change_taken_as_resolved": "0.65 eV"}, "hole barrier": {"bar": "missed, with an error in a change of substrate of 0.80 eV, against a bar of 0.40 and 1.71 for predicting no change", "least_change_taken_as_resolved": "0.8 eV"}}, "failed": {"a barrier's change between two metals on one substrate": "an error of 0.44 eV, against a bar of 0.40 and 0.38 for predicting no change", "work of separation": "an error in a change of 1.04 J/m², against a bar of 0.45 and 0.54 for predicting no change"}}, "known_limit": "Against measurements of liquid metals on crystals with a gap, this method's works of separation did worse than predicting no change. They are those of ideal, clean faces, and can be many times the measured ones, above all on diamond, SiC and nitrides.", "warnings": ["Under this face, HfZrO₄'s ordered cell has planes with unlike shares of Hf and Zr, where a random alloy's are alike. So its bare levels and the values belong to this ordering and ending, and needn't be the alloy's.", "HfZrO₄ is a small ordered cell, which stands for a crystal whose mixed atoms are usually disordered. Its gap and band edges may differ from a random one's by a few tenths of an eV.", "Nothing tests how far the two crystals would react in time, or whether this interface could be grown. Other faces, endings or oxygen contents can give very different values."], "caution": "Some of these results are doubtful; see the notes after them.", "substrate": {"formula": "HfZrO4", "space_group": "P2_1", "lattice_lengths_A": [5.039, 5.06, 5.247], "face": "(001)", "cells_in_the_ending": 1, "outer_planes_before_relaxing": "O, O at 0.5 Å, Zr at 1.1 Å, Zr at 1.4 Å (the cut goes through a plane of O₂, and leaves it partly filled, with O)", "on_the_relaxed_bare_face": "each element's outermost atom lies at a depth of 0.0 Å for O, 1.0 Å for Zr and 3.5 Å for Hf", "hse06_gap_eV": 5.72, "r2scan_rvv10_gap_without_spin_orbit_coupling_eV": 4.6, "spin_orbit_coupling_included": true, "bare_ionisation_energy_eV": 8.58, "bare_electron_affinity_eV": 2.86}, "film": {"formula": "Ni2Si", "space_group": "Pnma", "lattice_lengths_A": [4.913, 3.698, 6.996], "face": "(100)", "cells_in_the_ending": 1, "outer_planes_before_relaxing": "Ni, Ni at 0.4 Å, NiSi at 1.1 Å, NiSi at 1.7 Å", "on_the_relaxed_bare_face": "each element's outermost atom lies at a depth of 0.0 Å for Ni and 0.8 Å for Si", "note": "The lattice lengths are the unstrained crystal's, and the bare levels the strained film's.", "bare_work_function_eV": 4.59}, "fit": "2 cells of Ni₂Si(100) on 2 of HfZrO₄(001), with [010] along [110], in 51.0 Å² and 156 atoms; the film is strained by +2.1% and −3.5% in the plane and +1.2% along its normal", "values": {"electron_barrier_eV": 1.9, "hole_barrier_eV": 3.82, "work_of_separation_J_per_m2": 1.81, "shortest_distance_across_A": 1.9, "interface_dipole_eV": -0.16}, "standard_errors": {}, "definitions": {"electron_barrier_eV": "The substrate's conduction edge less the Fermi level.", "hole_barrier_eV": "The Fermi level less the substrate's valence edge.", "work_of_separation_J_per_m2": "The energy to part the interface into two relaxed slabs, with the film still strained.", "shortest_distance_across_A": "The shortest distance between an atom of the substrate and one of the film.", "interface_dipole_eV": "How far joining raises the film's levels against the substrate's, from where a common vacuum level puts them."}, "search": ["the learned potential PET-MAD, with D3's dispersion, relaxed 120 placings of 6 pairs of endings, and has a work of separation of 1.93 J/m² for this one", "HfZrO₄ ends, before relaxing and in one cell of its face, in O, O at 0.5 Å, Zr at 1.1 Å, Zr at 1.4 Å (the cut goes through a plane of O₂, and leaves it partly filled, with O)", "Ni₂Si ends, before relaxing and in one cell of its face, in Ni, Ni at 0.4 Å, NiSi at 1.1 Å, NiSi at 1.7 Å", "HfZrO₄'s indices are on its ordered cell's axes, and its (001) is the (100) face of its parent ferroelectric hafnia"], "other_endings": ["in the same DFT with HfZrO₄ ending in O, O at 0.5 Å, Hf at 1.0 Å, Hf at 1.4 Å (the cut goes through a plane of O₂, and leaves it partly filled, with O), which ranks 0.22 J/m² behind: electron barrier 1.30 eV, hole barrier 4.42 eV, dipole +0.28 eV and work of separation 1.59 J/m², with a bare ionisation energy of 8.73 eV for HfZrO₄ and Ni–O nearest across (its joined cell's furthest atom, of O, moved 0.59 Å)", "in the same DFT with Ni₂Si ending in Ni, NiSi at 0.7 Å, NiSi at 1.3 Å, Ni at 2.0 Å, which ranks 0.43 J/m² behind: electron barrier 1.62 eV, hole barrier 4.10 eV, dipole +0.40 eV and work of separation 1.25 J/m², with a bare work function of 4.87 eV for Ni₂Si and Si–O nearest across (its joined cell's furthest atom, of O, moved 0.57 Å)"], "bonding": "shortest distance across 1.90 Å (Ni–O, the film's atom first); contacts within 1.17 times their covalent radii and 0.7 Å of both atoms' shortest: Ni–O 7.8 per nm² at 1.90–1.92 Å", "structure": {"cell_A": [[5.039, 5.06, 0.0], [-5.039, 5.06, 0.0], [0.0, 0.0, 48.0]], "symbols": "O O Hf Hf O O O O Zr Zr O O O O Hf Hf O O O O Zr Zr O O O O Hf Hf O O O O Zr Zr O O O O Hf Hf O O O O Zr Zr O O O O Hf Hf O O O O Zr Zr O O O O Hf Hf O O O O Zr Zr O O O O Hf Hf O O O O Zr Zr O O O O Hf Hf O O O O Zr Zr O O Ni Si Si Ni Ni Ni Ni Si Si Ni Ni Ni Ni Si Si Ni Ni Ni Ni Si Si Ni Ni Ni Ni Si Si Ni Ni Ni Ni Si Si Ni Ni Ni Ni Si Si Ni Ni Ni Ni Si Si Ni Ni Ni Ni Si Si Ni Ni Ni Ni Si Si Ni Ni Ni", "substrate_atoms": 96, "positions_from_the_learned_potential_A": [[0.01, 6.28, 7.4], [2.49, 3.9, 7.59], [1.21, 2.5, 8.33], [3.81, 5.09, 8.51], [-2.33, 6.63, 9.19], [0.1, 3.77, 9.43], [0.1, 1.25, 9.98], [2.78, 4.21, 10.32], [-1.21, 7.57, 10.94], [1.19, 5.07, 11.23], [-2.87, 6.83, 11.82], [-0.18, 8.85, 12.25], [-0.2, 6.32, 12.56], [2.17, 4.34, 13.03], [1.16, 2.52, 13.56], [3.87, 5.05, 13.89], [-2.18, 6.87, 14.41], [0.2, 3.78, 14.94], [0.19, 1.25, 15.11], [2.89, 4.36, 15.65], [-1.18, 7.57, 16.18], [1.18, 5.04, 16.51], [-2.9, 6.89, 17.04], [-0.2, 8.84, 17.59], [-0.21, 6.31, 17.76], [2.17, 4.34, 18.28], [1.16, 2.52, 18.8], [3.87, 5.05, 19.14], [-2.18, 6.87, 19.66], [0.2, 3.78, 20.19], [0.19, 1.25, 20.36], [2.9, 4.36, 20.9], [-1.18, 7.57, 21.43], [1.18, 5.04, 21.76], [-2.9, 6.89, 22.29], [-0.17, 8.85, 22.82], [-0.24, 6.33, 23.04], [2.21, 4.33, 23.61], [1.12, 2.53, 24.01], [3.9, 5.07, 24.44], [-2.38, 6.73, 25.08], [0.15, 3.84, 25.36], [0.17, 1.34, 25.66], [3.04, 4.51, 26.38], [-0.02, 8.04, 27.12], [1.25, 4.91, 26.91], [-1.6, 7.03, 27.81], [-4.34, 4.72, 27.88], [0.01, 1.22, 7.4], [-2.55, 3.9, 7.59], [1.21, 7.56, 8.33], [-1.23, 5.09, 8.51], [2.71, 6.63, 9.19], [0.1, 8.83, 9.43], [0.1, 6.31, 9.98], [-2.26, 4.21, 10.32], [-1.21, 2.51, 10.94], [-3.85, 5.07, 11.23], [2.17, 6.83, 11.82], [-0.18, 3.79, 12.25], [-0.2, 1.26, 12.56], [-2.87, 4.34, 13.03], [1.16, 7.58, 13.56], [-1.17, 5.05, 13.89], [2.86, 6.87, 14.41], [0.2, 8.84, 14.94], [0.19, 6.31, 15.11], [-2.15, 4.36, 15.65], [-1.18, 2.51, 16.18], [-3.86, 5.04, 16.51], [2.14, 6.89, 17.04], [-0.2, 3.78, 17.59], [-0.21, 1.25, 17.76], [-2.87, 4.34, 18.28], [1.16, 7.58, 18.8], [-1.17, 5.05, 19.14], [2.86, 6.87, 19.66], [0.2, 8.84, 20.19], [0.19, 6.31, 20.36], [-2.14, 4.36, 20.9], [-1.18, 2.51, 21.43], [-3.86, 5.04, 21.76], [2.14, 6.89, 22.29], [-0.17, 3.8, 22.81], [-0.23, 1.25, 23.03], [-2.81, 4.31, 23.56], [1.17, 7.58, 24.01], [-1.19, 5.12, 24.42], [2.87, 6.92, 24.96], [0.21, 8.85, 25.32], [0.27, 6.33, 25.67], [-2.03, 4.46, 26.38], [-1.28, 2.6, 26.68], [-3.2, 6.11, 26.94], [1.83, 6.97, 27.51], [0.6, 2.96, 27.63], [0.59, 7.88, 40.6], [4.02, 4.44, 40.57], [-2.31, 3.2, 40.17], [-0.68, 1.56, 40.02], [-4.03, 4.92, 39.45], [2.04, 6.43, 39.01], [3.77, 4.69, 38.28], [0.37, 8.09, 38.26], [-0.9, 1.78, 37.75], [-2.53, 3.42, 37.61], [-4.27, 5.17, 36.95], [2.39, 6.07, 36.5], [0.63, 7.84, 35.95], [4.03, 4.42, 35.73], [-2.27, 3.16, 35.33], [-0.64, 1.52, 35.13], [-3.91, 4.79, 34.53], [2.0, 6.46, 34.08], [3.78, 4.68, 33.49], [0.38, 8.09, 33.25], [-0.87, 1.75, 32.83], [-2.51, 3.41, 32.66], [-4.28, 5.16, 32.08], [2.32, 6.14, 31.68], [0.67, 7.81, 30.99], [4.14, 4.31, 30.51], [-2.2, 3.24, 30.27], [-0.68, 1.45, 30.47], [-3.87, 4.86, 29.69], [2.1, 6.41, 29.3], [-1.93, 5.35, 40.6], [1.5, 1.91, 40.57], [0.21, 5.73, 40.17], [1.84, 4.09, 40.02], [-1.51, 7.45, 39.45], [-0.48, 3.9, 39.01], [1.25, 2.16, 38.28], [-2.14, 5.56, 38.26], [1.62, 4.31, 37.75], [-0.01, 5.95, 37.61], [-1.75, 7.7, 36.95], [-0.13, 3.54, 36.5], [-1.89, 5.31, 35.95], [1.51, 1.89, 35.73], [0.25, 5.69, 35.33], [1.88, 4.05, 35.13], [-1.37, 7.34, 34.52], [-0.5, 3.92, 34.08], [1.27, 2.14, 33.47], [-2.13, 5.55, 33.33], [1.66, 4.29, 32.83], [0.0, 5.93, 32.65], [-1.75, 7.72, 32.06], [-0.16, 3.59, 31.66], [-1.89, 5.32, 31.08], [1.51, 1.9, 30.62], [0.21, 5.64, 30.24], [1.96, 4.1, 30.44], [-1.44, 7.29, 29.68], [-0.08, 3.51, 29.29]], "relaxed_positions_A": [[0.01, 6.28, 7.4], [2.49, 3.9, 7.59], [1.21, 2.5, 8.33], [3.81, 5.09, 8.51], [-2.33, 6.63, 9.19], [0.1, 3.77, 9.43], [0.1, 1.25, 9.98], [2.78, 4.21, 10.32], [-1.21, 7.57, 10.94], [1.19, 5.07, 11.23], [-2.87, 6.83, 11.82], [-0.18, 8.85, 12.25], [-0.2, 6.32, 12.56], [2.17, 4.34, 13.03], [1.16, 2.52, 13.56], [3.87, 5.05, 13.89], [-2.18, 6.87, 14.41], [0.2, 3.78, 14.94], [0.19, 1.25, 15.11], [2.89, 4.36, 15.65], [-1.18, 7.57, 16.18], [1.18, 5.04, 16.51], [-2.9, 6.89, 17.04], [-0.2, 8.84, 17.59], [-0.21, 6.31, 17.76], [2.17, 4.34, 18.28], [1.16, 2.52, 18.8], [3.87, 5.05, 19.14], [-2.18, 6.87, 19.66], [0.2, 3.78, 20.19], [0.19, 1.25, 20.36], [2.9, 4.36, 20.9], [-1.18, 7.57, 21.43], [1.18, 5.04, 21.76], [-2.9, 6.89, 22.29], [-0.18, 8.85, 22.79], [-0.24, 6.32, 23.02], [2.2, 4.34, 23.59], [1.1, 2.54, 24.02], [3.89, 5.07, 24.45], [-2.39, 6.76, 25.07], [0.14, 3.85, 25.33], [0.16, 1.35, 25.65], [3.03, 4.54, 26.35], [-0.0, 8.05, 27.14], [1.25, 4.92, 26.9], [-1.62, 7.11, 27.78], [-4.38, 4.76, 27.85], [0.01, 1.22, 7.4], [-2.55, 3.9, 7.59], [1.21, 7.56, 8.33], [-1.23, 5.09, 8.51], [2.71, 6.63, 9.19], [0.1, 8.83, 9.43], [0.1, 6.31, 9.98], [-2.26, 4.21, 10.32], [-1.21, 2.51, 10.94], [-3.85, 5.07, 11.23], [2.17, 6.83, 11.82], [-0.18, 3.79, 12.25], [-0.2, 1.26, 12.56], [-2.87, 4.34, 13.03], [1.16, 7.58, 13.56], [-1.17, 5.05, 13.89], [2.86, 6.87, 14.41], [0.2, 8.84, 14.94], [0.19, 6.31, 15.11], [-2.15, 4.36, 15.65], [-1.18, 2.51, 16.18], [-3.86, 5.04, 16.51], [2.14, 6.89, 17.04], [-0.2, 3.78, 17.59], [-0.21, 1.25, 17.76], [-2.87, 4.34, 18.28], [1.16, 7.58, 18.8], [-1.17, 5.05, 19.14], [2.86, 6.87, 19.66], [0.2, 8.84, 20.19], [0.19, 6.31, 20.36], [-2.14, 4.36, 20.9], [-1.18, 2.51, 21.43], [-3.86, 5.04, 21.76], [2.14, 6.89, 22.29], [-0.17, 3.79, 22.78], [-0.23, 1.24, 23.01], [-2.83, 4.33, 23.54], [1.16, 7.57, 24.02], [-1.21, 5.14, 24.44], [2.87, 6.94, 24.94], [0.21, 8.86, 25.3], [0.26, 6.34, 25.65], [-2.04, 4.48, 26.38], [-1.29, 2.61, 26.68], [-3.21, 6.13, 26.97], [1.84, 6.96, 27.5], [0.57, 2.99, 27.62], [0.61, 7.86, 40.68], [4.03, 4.42, 40.65], [-2.3, 3.19, 40.25], [-0.67, 1.55, 40.09], [-4.01, 4.9, 39.53], [2.05, 6.41, 39.08], [3.78, 4.67, 38.36], [0.39, 8.08, 38.34], [-0.88, 1.77, 37.82], [-2.52, 3.41, 37.68], [-4.25, 5.15, 37.03], [2.4, 6.06, 36.58], [0.64, 7.83, 36.02], [4.05, 4.41, 35.81], [-2.25, 3.14, 35.41], [-0.62, 1.51, 35.2], [-3.87, 4.74, 34.57], [1.97, 6.49, 34.12], [3.78, 4.68, 33.58], [0.36, 8.11, 33.22], [-0.88, 1.74, 32.89], [-2.51, 3.41, 32.67], [-4.31, 5.19, 32.1], [2.33, 6.13, 31.71], [0.67, 7.8, 30.99], [4.14, 4.31, 30.5], [-2.21, 3.22, 30.27], [-0.68, 1.45, 30.48], [-3.86, 4.84, 29.68], [2.1, 6.36, 29.31], [-1.91, 5.33, 40.68], [1.51, 1.89, 40.65], [0.22, 5.72, 40.25], [1.85, 4.08, 40.09], [-1.49, 7.43, 39.53], [-0.47, 3.88, 39.08], [1.26, 2.14, 38.36], [-2.13, 5.55, 38.34], [1.64, 4.3, 37.82], [0.0, 5.94, 37.68], [-1.73, 7.68, 37.03], [-0.12, 3.53, 36.58], [-1.88, 5.3, 36.02], [1.53, 1.88, 35.81], [0.27, 5.67, 35.41], [1.9, 4.04, 35.2], [-1.33, 7.29, 34.56], [-0.53, 3.94, 34.11], [1.26, 2.15, 33.56], [-2.17, 5.58, 33.29], [1.66, 4.29, 32.88], [-0.01, 5.92, 32.67], [-1.78, 7.73, 32.09], [-0.13, 3.55, 31.69], [-1.89, 5.3, 31.07], [1.51, 1.89, 30.57], [0.21, 5.64, 30.28], [1.96, 4.1, 30.46], [-1.42, 7.28, 29.68], [-0.09, 3.53, 29.31]], "largest_force_eV_per_A": 0.011}, "notes_on_the_results": {"warnings": ["HfZrO₄'s bare levels, and so the dipole, are those of its partly filled plane, and may be far from a real surface's. So may the line-up, where the crystals hardly bond.", "The joined cell has rearranged, moving an atom of Zr in HfZrO₄ by 1.4 Å, and another search could end elsewhere."]}, "run_times": ["structure search with the learned potential PET-MAD and D3 (156 atoms): 534 s on 16 vCPUs (AMD EPYC).", "r²SCAN+rVV10 potentials and edges of a bulk crystal in our DFT code (12 atoms): 9 s on 16 vCPUs (AMD EPYC).", "HSE06 band edges of a bulk crystal in our DFT code (12 atoms): 15 s on 16 vCPUs (Intel Xeon).", "r²SCAN+rVV10 relaxation of a slab in our DFT code, 7 runs (60 to 156 atoms): 50 to 898 s each on 16 vCPUs (AMD EPYC, Intel Xeon).", "r²SCAN+rVV10 single point of a slab in our DFT code, 3 runs (156 atoms): 321 to 462 s each on 60 vCPUs (AMD EPYC, Intel Xeon).", "r²SCAN+rVV10 single point of a slab in our DFT code, 4 runs (60 to 96 atoms): 70 to 208 s each on 16 vCPUs (AMD EPYC)."]}